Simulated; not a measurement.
{"series": "Ions by the loss of X from TaBr3X (X doubly bound), in the gas", "what_changes": "the ligand X", "about": "These values are gathered from the members' own records, and the series may have further members that aren't given here. A pair of members is compared in the methods that have both. The methods disagree on it if two put it in opposite orders, each by more than any stated margin, and it's otherwise too close to tell if one is within that margin. Signs are counted likewise. A percentage is null where the mean size is within the margin. Agreement between methods doesn't show that they're right.", "quantities": [{"quantity": "the threshold at 0 K of dissociative attachment, with the electron on what is lost, in eV", "methods_and_checks": ["A threshold is the least energy that an electron has to bring for the parts at rest, with no barrier or resonance calculated, and a negative one means that the step gives out energy. Single points in PySCF, in a triple-zeta basis with diffuse functions (quadruple zeta for CCSD(T)), on ωB97X-D3(BJ) structures, with a shared spin–orbit shift and, unless the value is vertical, zero-point energy. A member may never have been made. Each ion has the lowest form that any start reached. Other isomers weren't searched for, and may lie lower. Thresholds of attachment aren't checked against measurements."], "members": [{"member": "e⁻ + Ta(NEt)Br3 → TaBr3 + NEt⁻ (X = NEt, ethylimido)", "note": "The singlet of TaBr3 lies too close to its triplet to be sure of its spin. In the reference determinant of CCSD(T), NEt⁻ is a mixture of spins (⟨S²⟩ is 1.16, against 0.75 for a pure doublet), which makes CCSD(T) less sure.", "ωB97M-V": 5.92, "PBE0-D3(BJ)": 5.95, "r²SCAN-D4": 5.88, "B2GP-PLYP-D3(BJ)": 6.49, "CCSD(T)": 6.27}, {"member": "e⁻ + Ta(NtBu)Br3 → TaBr3 + NtBu⁻ (X = NtBu, tert-butylimido)", "note": "The singlet of TaBr3 lies too close to its triplet to be sure of its spin.", "ωB97M-V": 5.98, "PBE0-D3(BJ)": 6.05, "r²SCAN-D4": 5.98, "B2GP-PLYP-D3(BJ)": 6.6}], "agreement": {"margin": 0.05, "all methods": {"on_each_member's_sign": {"agree": 2, "disagree": 0}, "on_each_pair's_order": {"agree": 1, "disagree": 0}}, "PBE0-D3(BJ) against ωB97M-V": {"on_each_member's_sign": {"agree": 2, "disagree": 0}, "on_each_pair's_order": {"agree": 1, "disagree": 0}, "mean_difference": 0.05, "mean_absolute_difference_as_percent_of_the_mean_size": 0.8, "mean_absolute_difference_in_changes_between_members_as_percent_of_their_mean_size": 66.7}, "r²SCAN-D4 against ωB97M-V": {"on_each_member's_sign": {"agree": 2, "disagree": 0}, "on_each_pair's_order": {"agree": 1, "disagree": 0}, "mean_difference": -0.02, "mean_absolute_difference_as_percent_of_the_mean_size": 0.3, "mean_absolute_difference_in_changes_between_members_as_percent_of_their_mean_size": 66.7}, "B2GP-PLYP-D3(BJ) against ωB97M-V": {"on_each_member's_sign": {"agree": 2, "disagree": 0}, "on_each_pair's_order": {"agree": 1, "disagree": 0}, "mean_difference": 0.595, "mean_absolute_difference_as_percent_of_the_mean_size": 10.0, "mean_absolute_difference_in_changes_between_members_as_percent_of_their_mean_size": 83.3}}}]}